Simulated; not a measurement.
{"material": "F-43m ZnSe(110) on Pnma LaInO₃(100)", "family": "junctions of semiconductors and insulators", "design": {"substrate": "LaInO3", "film": "ZnSe", "fit": 1}, "method": "One abrupt interface between two stoichiometric slabs in vacuum, at 0 K, with the film strained to the substrate. Each crystal was relaxed beforehand in r²SCAN+rVV10 in VASP. The learned potential PET-MAD ranked its faces and endings, and with D3 chose the arrangement, and but for a ferromagnet set the film's thinning and inner displacements and each slab's far face, which DFT holds as they are. r²SCAN+rVV10 in our DFT code (PAW, 480 eV, dipole correction) relaxed up to 6 Å on each side of the interface, and the same atoms of each slab alone, for up to three pairs of endings. The values are those of the pair with the highest work of separation less what its two cuts cost in the potential. Band edges are those of the unstrained bulk crystals in HSE06, plus any spin–orbit shift from r²SCAN in VASP, lined up by the atoms' potentials in each slab's middle, and followed to the interface along any field there.", "check_against_measurements": {"summary": "The valence offsets were compared with published measurements on 103 pairs, whatever face was measured, and the conduction offsets on 40, many of them derived from measured gaps. They were 0.91 and 0.93 eV off (root mean square). Half of the valence offsets were within 0.38 eV, but 19 missed by over 1 eV, and the worst by 3.9 eV. Sorted afterwards, those with a face that is said to be made neutral by a partly filled plane, or with a warning of a field, did no better than predicting no change, and those with a gap of over 6 eV were about 1.2 eV off. The work and the dipole are unchecked. About a fifth of the library was added after this comparison: most of its magnets, ordered alloys and semimetals, every crystal of over 24 atoms, and those with Pr, Nd or a noble gas.", "properties": {"valence offset": {"bar": "missed, with a mean error in a change of 0.92 eV, against a bar of 0.35 and 1.76 for predicting no change", "least_change_taken_as_resolved": "0.95 eV"}, "conduction offset": {"bar": "missed, with a mean error in a change of 0.70 eV, against a bar of 0.35 and 1.42 for predicting no change", "least_change_taken_as_resolved": "0.95 eV"}}}, "known_limit": "Our DFT code often warns that a k-mesh, which is shifted off Γ, lacks the crystal's symmetry. For 107 bulk crystals with that warning, the HSE06 gaps were within 0.1 eV of VASP's. Its effect on the slabs is untested.", "warnings": ["Nothing tests whether the two crystals would react, or whether this interface could be grown. Other faces, endings or oxygen contents can give very different values."], "substrate": {"formula": "LaInO3", "space_group": "Pnma", "lattice_lengths_A": [5.941, 8.227, 5.723], "face": "(100)", "cells_in_the_ending": 1, "outer_planes_before_relaxing": "O₂, LaO at 0.9 Å, In₂O at 1.3 Å, La at 1.5 Å", "hse06_gap_eV": 4.35, "spin_orbit_coupling_included": true, "bare_ionisation_energy_eV": 6.87, "bare_electron_affinity_eV": 2.52}, "film": {"formula": "ZnSe", "space_group": "F-43m", "lattice_lengths_A": [5.645, 5.645, 5.645], "face": "(110)", "cells_in_the_ending": 1, "outer_planes_before_relaxing": "ZnSe, ZnSe at 2.0 Å", "hse06_gap_eV": 2.34, "spin_orbit_coupling_included": true, "bare_ionisation_energy_eV": 6.16, "bare_electron_affinity_eV": 3.81}, "fit": "2 cells of ZnSe(110) on 1 of LaInO₃(100), with [001] along [001], in 47.1 Å² and 110 atoms; the film is strained by +3.1% and +1.4% in the plane and −1.2% along its normal", "values": {"valence_offset_eV": 1.99, "conduction_offset_eV": -0.02, "work_of_separation_J_per_m2": 1.14, "shortest_distance_across_A": 1.95, "interface_dipole_eV": 1.27, "alignment": "between types I and II, as the two conduction edges are nearly level"}, "standard_errors": {}, "definitions": {"valence_offset_eV": "The film's valence edge less the substrate's.", "conduction_offset_eV": "The film's conduction edge less the substrate's.", "work_of_separation_J_per_m2": "The energy to part the interface into two relaxed slabs, with the film still strained.", "shortest_distance_across_A": "The shortest distance between an atom of the substrate and one of the film.", "interface_dipole_eV": "How far joining raises the film's levels against the substrate's, from where a common vacuum level puts them."}, "search": ["the learned potential PET-MAD, with D3's dispersion, relaxed 32 placings, and has a work of separation of 1.14 J/m² for this one", "LaInO₃ ends, before relaxing and in one cell of its face, in O₂, LaO at 0.9 Å, In₂O at 1.3 Å, La at 1.5 Å", "ZnSe ends, before relaxing and in one cell of its face, in ZnSe, ZnSe at 2.0 Å"], "other_endings": [], "bonding": "shortest distance across 1.95 Å (Zn–O, the film's atom first); contacts within 1.17 times their covalent radii and 0.7 Å of both atoms' shortest: Zn–O 4.2 per nm² at 1.95 Å, Se–La 4.2 per nm² at 2.99–3.28 Å", "structure": {"cell_A": [[5.723, 0.0, 0.0], [0.0, 8.227, 0.0], [0.0, 0.0, 53.76]], "symbols": "O O La O In In O La O O O O La O In In O La O O O O La O In In O La O O O O La O In In O La O O O O La O In In O La O O O O La O In In O La O O O O La O In In O La O O Zn Se Zn Se Zn Se Zn Se Zn Se Zn Se Zn Se Zn Se Zn Se Zn Se Zn Se Zn Se Zn Se Zn Se Zn Se Zn Se Zn Se Zn Se Zn Se Zn Se", "substrate_atoms": 70, "positions_from_the_learned_potential_A": [[3.78, 3.97, 7.27], [3.78, 0.14, 7.27], [3.01, 6.17, 7.93], [0.65, 2.06, 7.86], [5.64, 0.11, 8.21], [5.64, 4.0, 8.21], [5.31, 6.17, 8.3], [2.93, 2.06, 8.33], [1.69, 4.6, 9.27], [1.69, 7.74, 9.28], [4.66, 3.68, 10.06], [4.66, 0.43, 10.06], [0.12, 6.17, 10.75], [2.22, 2.06, 10.79], [2.84, 0.02, 11.09], [2.84, 4.09, 11.09], [3.46, 6.17, 11.26], [5.64, 2.06, 11.47], [1.12, 4.61, 12.29], [1.12, 7.73, 12.29], [3.98, 3.62, 12.91], [3.98, 0.5, 12.91], [2.77, 6.17, 13.77], [0.65, 2.06, 13.82], [0.0, 0.0, 14.09], [0.0, 4.11, 14.09], [5.07, 6.17, 14.36], [2.95, 2.06, 14.4], [1.74, 4.61, 15.26], [1.74, 7.73, 15.26], [4.6, 3.62, 15.88], [4.6, 0.5, 15.88], [0.09, 6.17, 16.74], [2.21, 2.06, 16.79], [2.86, 0.0, 17.06], [2.86, 4.11, 17.06], [3.52, 6.17, 17.33], [5.63, 2.06, 17.37], [1.12, 4.61, 18.23], [1.12, 7.73, 18.23], [3.98, 3.62, 18.85], [3.98, 0.5, 18.85], [2.77, 6.17, 19.71], [0.65, 2.06, 19.76], [0.0, 0.0, 20.03], [0.0, 4.11, 20.03], [5.07, 6.17, 20.3], [2.95, 2.06, 20.34], [1.74, 4.61, 21.21], [1.74, 7.73, 21.21], [4.6, 3.6, 21.79], [4.59, 0.51, 21.79], [0.08, 6.17, 22.77], [2.28, 2.06, 22.85], [2.88, 8.21, 22.95], [2.88, 4.13, 22.95], [3.46, 6.17, 23.23], [5.64, 2.06, 23.29], [1.13, 4.48, 24.09], [1.13, 7.85, 24.09], [4.0, 3.69, 24.8], [4.0, 0.42, 24.8], [2.82, 6.17, 25.65], [0.4, 2.06, 25.7], [0.03, 8.16, 25.93], [0.03, 4.18, 25.93], [5.18, 6.17, 25.66], [2.72, 2.06, 25.95], [1.86, 4.29, 26.92], [1.86, 8.04, 26.92], [0.09, 2.04, 45.89], [1.18, 4.1, 46.49], [2.54, 8.21, 44.47], [3.93, 2.04, 44.4], [5.41, 2.04, 42.42], [1.09, 8.2, 42.45], [2.54, 8.2, 40.47], [3.94, 2.03, 40.47], [5.4, 2.03, 38.5], [1.07, 8.2, 38.5], [2.54, 8.2, 36.52], [3.94, 2.03, 36.52], [5.4, 2.03, 34.55], [1.07, 8.2, 34.55], [2.54, 8.21, 32.59], [3.93, 2.04, 32.58], [5.41, 2.04, 30.63], [1.06, 8.22, 30.63], [2.58, 8.13, 28.74], [3.98, 2.05, 28.64], [0.09, 6.15, 45.89], [1.18, 8.21, 46.49], [2.54, 4.1, 44.47], [3.93, 6.15, 44.4], [5.41, 6.15, 42.42], [1.09, 4.09, 42.45], [2.54, 4.09, 40.47], [3.94, 6.14, 40.47], [5.4, 6.14, 38.5], [1.07, 4.08, 38.5], [2.54, 4.09, 36.52], [3.94, 6.14, 36.52], [5.4, 6.14, 34.55], [1.07, 4.08, 34.55], [2.54, 4.09, 32.59], [3.92, 6.15, 32.6], [5.41, 6.15, 30.66], [1.06, 4.09, 30.63], [2.58, 4.2, 28.74], [4.05, 6.16, 28.67]], "relaxed_positions_A": [[3.78, 3.97, 7.27], [3.78, 0.14, 7.27], [3.01, 6.17, 7.93], [0.65, 2.06, 7.86], [5.64, 0.11, 8.21], [5.64, 4.0, 8.21], [5.31, 6.17, 8.3], [2.93, 2.06, 8.33], [1.69, 4.6, 9.27], [1.69, 7.74, 9.28], [4.66, 3.68, 10.06], [4.66, 0.43, 10.06], [0.12, 6.17, 10.75], [2.22, 2.06, 10.79], [2.84, 0.02, 11.09], [2.84, 4.09, 11.09], [3.46, 6.17, 11.26], [5.64, 2.06, 11.47], [1.12, 4.61, 12.29], [1.12, 7.73, 12.29], [3.98, 3.62, 12.91], [3.98, 0.5, 12.91], [2.77, 6.17, 13.77], [0.65, 2.06, 13.82], [0.0, 0.0, 14.09], [0.0, 4.11, 14.09], [5.07, 6.17, 14.36], [2.95, 2.06, 14.4], [1.74, 4.61, 15.26], [1.74, 7.73, 15.26], [4.6, 3.62, 15.88], [4.6, 0.5, 15.88], [0.09, 6.17, 16.74], [2.21, 2.06, 16.79], [2.86, 0.0, 17.06], [2.86, 4.11, 17.06], [3.52, 6.17, 17.33], [5.63, 2.06, 17.37], [1.12, 4.61, 18.23], [1.12, 7.73, 18.23], [3.98, 3.62, 18.85], [3.98, 0.5, 18.85], [2.77, 6.17, 19.71], [0.65, 2.06, 19.76], [0.0, 0.0, 20.03], [0.0, 4.11, 20.03], [5.07, 6.17, 20.3], [2.95, 2.06, 20.34], [1.74, 4.61, 21.21], [1.74, 7.73, 21.21], [4.6, 3.61, 21.8], [4.6, 0.51, 21.8], [0.08, 6.17, 22.76], [2.28, 2.06, 22.85], [2.88, 8.2, 22.96], [2.88, 4.13, 22.96], [3.46, 6.17, 23.22], [5.64, 2.06, 23.28], [1.13, 4.5, 24.11], [1.14, 7.84, 24.11], [4.0, 3.68, 24.8], [4.0, 0.42, 24.8], [2.82, 6.17, 25.65], [0.4, 2.05, 25.69], [0.03, 8.16, 25.94], [0.03, 4.18, 25.94], [5.17, 6.17, 25.68], [2.72, 2.05, 25.95], [1.87, 4.29, 26.92], [1.87, 8.04, 26.92], [0.11, 2.05, 45.9], [1.19, 4.11, 46.51], [2.55, 8.22, 44.48], [3.94, 2.05, 44.41], [5.42, 2.04, 42.43], [1.1, 8.21, 42.46], [2.55, 8.21, 40.48], [3.95, 2.04, 40.48], [5.41, 2.04, 38.51], [1.08, 8.21, 38.51], [2.55, 8.21, 36.54], [3.95, 2.04, 36.54], [5.41, 2.04, 34.57], [1.08, 8.21, 34.57], [2.56, 8.21, 32.6], [3.95, 2.04, 32.6], [5.43, 2.04, 30.64], [1.08, 8.21, 30.63], [2.59, 8.13, 28.74], [4.0, 2.05, 28.65], [0.11, 6.16, 45.9], [1.19, 8.22, 46.51], [2.55, 4.11, 44.48], [3.94, 6.16, 44.41], [5.42, 6.16, 42.43], [1.1, 4.1, 42.46], [2.55, 4.09, 40.48], [3.95, 6.15, 40.48], [5.41, 6.15, 38.51], [1.08, 4.09, 38.51], [2.55, 4.09, 36.54], [3.95, 6.15, 36.54], [5.41, 6.15, 34.57], [1.08, 4.09, 34.57], [2.56, 4.09, 32.6], [3.93, 6.15, 32.62], [5.43, 6.15, 30.67], [1.08, 4.1, 30.63], [2.59, 4.19, 28.74], [4.06, 6.16, 28.68]], "largest_force_eV_per_A": 0.054}, "run_times": ["structure search with the learned potential PET-MAD and D3 (110 atoms): 166 s on 16 vCPUs (Intel Xeon).", "r²SCAN+rVV10 potentials and edges of a bulk crystal in our DFT code, 2 runs (2 to 20 atoms): 5 to 13 s each on 16 vCPUs (AMD EPYC, Intel Xeon).", "HSE06 band edges of a bulk crystal in our DFT code (20 atoms): 16 s on 60 vCPUs (AMD EPYC).", "HSE06 band edges of a bulk crystal in our DFT code (2 atoms): 6 s on 16 vCPUs (AMD EPYC).", "r²SCAN+rVV10 relaxation of a slab in our DFT code, 3 runs (40 to 110 atoms): 27 to 304 s each on 16 vCPUs (AMD EPYC, Intel Xeon).", "r²SCAN+rVV10 single point of a slab in our DFT code, 3 runs (40 to 110 atoms): 36 to 149 s each on 16 vCPUs (AMD EPYC, Intel Xeon)."]}